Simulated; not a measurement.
{"series": "Single impacts of Ar on hydroxylated monoclinic HfO₂(-111), with 2.3 terminal OH and 2.3 bridging OH per nm², after 3.1 exchanges per nm² of OH for Cl, along the normal, aimed at a point 0.1 Å from the highest Hf atom", "what_changes": "the impact's energy", "about": "These values are gathered from the members' own records, and the series may have further members that aren't given here. A pair of members is compared in the methods that have both. The methods disagree on it if two put it in opposite orders, each by more than any stated margin, and it's otherwise too close to tell if one is within that margin. Signs are counted likewise. A percentage is null where the mean size is within the margin. Agreement between methods doesn't show that they're right.", "quantities": [{"quantity": "the share of its energy that the projectile takes away, in %", "methods_and_checks": ["Each value is from one trajectory of a neutral atom into a slab at rest, by Born–Oppenheimer dynamics in VASP in the functional that is named. It hasn't been checked against measurements. The periodic cells are small, which can change what leaves and the damage. Such cells were tested against much larger ones with Ar, on a learned potential. Where either cell lost an atom off its top, both lost as many in about 70%. The counts of broken bonds differed by 28% of their mean. Bonds are judged by distance."], "members": [{"member": "25 eV", "note": "In r²SCAN: The Ar is reflected, and keeps 11.02 eV (44.1% of its energy). Nothing else leaves within 543 fs. No bond is left broken or new. Its own record lists a doubt.", "r²SCAN": 44.1}, {"member": "50 eV", "note": "In r²SCAN: The Ar is reflected, and keeps 21.74 eV (43.5% of its energy). Nothing else leaves within 421 fs. Once relaxed, atoms of the slab that have moved by over 1 Å: 1 Cl and 1 H (the deepest began 0.8 Å above the host's top). The furthest move is 1.64 Å. Bonds between its remaining atoms that are broken: 2 Hf–Cl. New ones: none. That is only a rearrangement, within 0.2 eV of the untouched slab's energy. Its own record lists a doubt.", "r²SCAN": 43.5}]}, {"quantity": "the projectile's greatest depth beneath the host's highest atom, in Å", "methods_and_checks": ["Each value is from one trajectory of a neutral atom into a slab at rest, by Born–Oppenheimer dynamics in VASP in the functional that is named. It hasn't been checked against measurements."], "members": [{"member": "25 eV", "note": "Its own record lists a doubt.", "r²SCAN": -0.54}, {"member": "50 eV", "note": "Its own record lists a doubt.", "r²SCAN": -0.34}]}, {"quantity": "the greatest kinetic energy of any of the slab's atoms, in eV", "methods_and_checks": ["Each value is from one trajectory of a neutral atom into a slab at rest, by Born–Oppenheimer dynamics in VASP in the functional that is named. It hasn't been checked against measurements."], "members": [{"member": "25 eV", "note": "Its own record lists a doubt.", "r²SCAN": 10.57}, {"member": "50 eV", "note": "Its own record lists a doubt.", "r²SCAN": 24.33}]}, {"quantity": "the potential energy at the step with the greatest force on the projectile, in eV", "methods_and_checks": ["Single points in VASP on structures from one r²SCAN trajectory for each member, counted from the slab at rest and the projectile far away. All the methods share those structures, and what an impact leaves is partly chance, so their agreement doesn't make a jump between members a trend. No such energy has been checked against a measurement."], "members": [{"member": "25 eV", "note": "Its own record lists a doubt.", "r²SCAN": 19.95, "r²SCAN+rVV10": 19.75, "PBEsol": 19.16, "RPBE": 20.84}, {"member": "50 eV", "note": "Its own record lists a doubt.", "r²SCAN": 40.55, "r²SCAN+rVV10": 40.36, "PBEsol": 39.4, "RPBE": 41.43}], "agreement": {"margin": 0.2, "all methods": {"on_each_member's_sign": {"agree": 2, "disagree": 0}, "on_each_pair's_order": {"agree": 1, "disagree": 0}}, "r²SCAN+rVV10 against r²SCAN": {"on_each_member's_sign": {"agree": 2, "disagree": 0}, "on_each_pair's_order": {"agree": 1, "disagree": 0}, "mean_difference": -0.195, "mean_absolute_difference_as_percent_of_the_mean_size": 0.6, "mean_absolute_difference_in_changes_between_members_as_percent_of_their_mean_size": 0.0}, "PBEsol against r²SCAN": {"on_each_member's_sign": {"agree": 2, "disagree": 0}, "on_each_pair's_order": {"agree": 1, "disagree": 0}, "mean_difference": -0.97, "mean_absolute_difference_as_percent_of_the_mean_size": 3.2, "mean_absolute_difference_in_changes_between_members_as_percent_of_their_mean_size": 1.7}, "RPBE against r²SCAN": {"on_each_member's_sign": {"agree": 2, "disagree": 0}, "on_each_pair's_order": {"agree": 1, "disagree": 0}, "mean_difference": 0.885, "mean_absolute_difference_as_percent_of_the_mean_size": 2.9, "mean_absolute_difference_in_changes_between_members_as_percent_of_their_mean_size": 0.0}}}]}